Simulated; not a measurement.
{"material": "R-3m CsICl₂(01-12) on Imma SiB₃(010)", "family": "junctions of semiconductors and insulators", "design": {"substrate": "SiB3", "film": "CsICl2", "fit": 1}, "method": "Our DFT code. r²SCAN+rVV10 with PAW at 480 eV and a dipole correction, on two stoichiometric slabs that meet at one interface, in vacuum. A metal's slab is about 12 Å thick, and another's about 18 to 22 Å, or less in the densest crystals. The learned potential PET-MAD, with D3, thins the strained film, relaxes each slab's far face, and searches the placings of a few stored endings. It moves a magnetic metal, and some other magnets, only as a whole, and those thin as a usual metal does. For up to three pairs of endings, DFT then relaxes up to 6 Å on each side of the interface, with the rest of the film rigid, and the same atoms of each slab alone. The values are those of the pair with the highest work of separation less the cost of its two cuts, which is the potential's less what the bare slabs gain in DFT. Band edges are the unstrained bulk crystals' in HSE06, plus spin–orbit shifts from r²SCAN in VASP where an element is as heavy as Cu (in a magnet, only with Se, Br, Te or I). They are lined up by the atoms' potentials in each slab's middle, and followed to the interface along any field there. Where a metal's carriers enter r²SCAN's own bands, they are read just behind the relaxed atoms. The crystals were relaxed once beforehand in VASP's r²SCAN+rVV10, and PET-MAD ranked their faces.", "check_against_measurements": {"summary": "The valence offsets were compared with published measurements on 103 pairs, whatever face was measured, and the conduction offsets on 40, many of them derived from measured gaps. They were 0.91 and 0.93 eV off (root mean square). Half of the valence offsets were within 0.38 eV, but 19 missed by over 1 eV, and the worst by 3.9 eV. Sorted afterwards, those with a face that is said to be made neutral by a partly filled plane, or with a warning of a field, did no better than predicting no change, and those with a gap of over 6 eV were about 1.2 eV off. The work and the dipole are unchecked. About a fifth of the library was added after this comparison: most of its magnets, ordered alloys and semimetals, every crystal of over 24 atoms, and those with Pr, Nd or a noble gas.", "properties": {"valence offset": {"bar": "missed, with a mean error in a change of 0.92 eV, against a bar of 0.35 and 1.76 for predicting no change", "least_change_taken_as_resolved": "0.95 eV"}, "conduction offset": {"bar": "missed, with a mean error in a change of 0.70 eV, against a bar of 0.35 and 1.42 for predicting no change", "least_change_taken_as_resolved": "0.95 eV"}}}, "known_limit": "Our DFT code often warns that a k-mesh, which is shifted off Γ, lacks the crystal's symmetry. For 107 bulk crystals with that warning, the HSE06 gaps were within 0.1 eV of VASP's. Its effect on the slabs is untested.", "no_result": "In the learned potential PET-MAD the two crystals' atoms mix at once, so the search found no abrupt interface.", "run_times": ["r²SCAN+rVV10 potentials and edges of a bulk crystal in our DFT code, 2 runs (4 to 32 atoms): 6 to 14 s each on 16 vCPUs (AMD EPYC, Intel Xeon).", "HSE06 band edges of a bulk crystal in our DFT code, 2 runs (4 to 32 atoms): 6 to 16 s each on 16 vCPUs (AMD EPYC, Intel Xeon)."]}